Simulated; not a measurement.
{"material": "P-4m2 InGaAs₂(112) [zincblende (110)] on Ia-3 Y₂O₃(110)", "family": "junctions of semiconductors and insulators", "design": {"substrate": "Y2O3", "film": "InGaAs2", "fit": 1}, "method": "One abrupt interface between two stoichiometric slabs in vacuum, at 0 K, with the film strained to the substrate. Indices are on the axes of each space group's standard setting. Each crystal was relaxed beforehand in r²SCAN+rVV10 in VASP. The learned potential PET-MAD ranked its faces and endings, and with D3 chose the arrangement, and but for magnetic metals and some other magnets set the film's thinning and inner displacements and each slab's far face, which DFT holds as they are. r²SCAN+rVV10 in our DFT code (PAW, 480 eV, dipole correction) relaxed up to 6 Å on each side of the interface, and the same atoms of each slab alone, for up to three pairs of endings. The values are those of the pair with the highest work of separation less the cost of its two cuts, which is the potential's less what the bare slabs gain in DFT. Band edges are those of the unstrained bulk crystals in HSE06, plus any spin–orbit shift from r²SCAN in VASP, lined up by the atoms' potentials in each slab's middle, and followed to the interface along any field there.", "check_against_measurements": {"summary": "The valence offsets were compared with published measurements on 103 pairs, whatever face was measured, and the conduction offsets on 40, many of them derived from measured gaps. They were 0.91 and 0.93 eV off (root mean square). Half of the valence offsets were within 0.38 eV, but 19 missed by over 1 eV, and the worst by 3.9 eV. Sorted afterwards, those with a face that is said to be made neutral by a partly filled plane, or with a warning of a field, did no better than predicting no change, and those with a gap of over 6 eV were about 1.2 eV off. The work and the dipole are unchecked. About a fifth of the library was added after this comparison: most of its magnets, ordered alloys and semimetals, every crystal of over 24 atoms, and those with Pr, Nd or a noble gas.", "properties": {"valence offset": {"bar": "missed, with a mean error in a change of 0.92 eV, against a bar of 0.35 and 1.76 for predicting no change", "least_change_taken_as_resolved": "0.95 eV"}, "conduction offset": {"bar": "missed, with a mean error in a change of 0.70 eV, against a bar of 0.35 and 1.42 for predicting no change", "least_change_taken_as_resolved": "0.95 eV"}}}, "warnings": ["Only those faces of Y₂O₃ that have small cells were tried, so it may have one of lower energy.", "InGaAs₂ is a small ordered cell, which stands for a crystal whose mixed atoms are usually disordered. Its gap and band edges may differ from a random one's by a few tenths of an eV.", "Nothing tests how far the two crystals would react in time, or whether this interface could be grown. Other faces, endings or oxygen contents can give very different values."], "substrate": {"formula": "Y2O3", "space_group": "Ia-3", "lattice_lengths_A": [10.585, 10.585, 10.585], "face": "(110)", "cells_in_the_ending": 1, "outer_planes_before_relaxing": "Y₃O₃, YO₃ at 0.4 Å, YO₃ at 1.9 Å, Y₃O₂ at 2.2 Å", "on_the_relaxed_bare_face": "each element's outermost atom lies at a depth of 0.0 Å for O and 0.1 Å for Y", "hse06_gap_eV": 5.68, "r2scan_rvv10_gap_without_spin_orbit_coupling_eV": 4.61, "spin_orbit_coupling_included": true, "bare_ionisation_energy_eV": 5.92, "bare_electron_affinity_eV": 0.25}, "film": {"formula": "InGaAs2", "space_group": "P-4m2", "lattice_lengths_A": [4.129, 4.129, 5.929], "face": "(112)", "cells_in_the_ending": 1, "outer_planes_before_relaxing": "InGaAs₂, InGaAs₂ at 2.2 Å", "on_the_relaxed_bare_face": "each element's outermost atom lies at a depth of 0.0 Å for As, 0.7 Å for In and 0.8 Å for Ga", "note": "The lattice lengths are the unstrained crystal's, and the bare levels the strained film's.", "hse06_gap_eV": 0.56, "r2scan_rvv10_gap_without_spin_orbit_coupling_eV": 0.33, "spin_orbit_coupling_included": true, "bare_ionisation_energy_eV": 5.14, "bare_electron_affinity_eV": 4.59}, "fit": "3 cells of InGaAs₂(112) on 2 of Y₂O₃(110), with [20-1] along [001], in 158.5 Å² and 332 atoms; the film is strained by +4.7% and +3.9% in the plane and −2.4% along its normal", "values": {"valence_offset_eV": 2.67, "conduction_offset_eV": -2.45, "work_of_separation_J_per_m2": 0.68, "shortest_distance_across_A": 1.93, "interface_dipole_eV": 1.89, "alignment": "straddling (type I), with the lower conduction edge in InGaAs₂ and the higher valence edge in InGaAs₂"}, "standard_errors": {"work_of_separation_J_per_m2": 0.05, "valence_offset_eV": 0.23, "conduction_offset_eV": 0.23, "interface_dipole_eV": 0.14, "shortest_distance_across_A": 0.04}, "definitions": {"valence_offset_eV": "The film's valence edge less the substrate's.", "conduction_offset_eV": "The film's conduction edge less the substrate's.", "work_of_separation_J_per_m2": "The energy to part the interface into two relaxed slabs, with the film still strained.", "shortest_distance_across_A": "The shortest distance between an atom of the substrate and one of the film.", "interface_dipole_eV": "How far joining raises the film's levels against the substrate's, from where a common vacuum level puts them.", "standard_errors": "Rough allowances for tied endings, a field in a slab, charge in r²SCAN's bands or a semimetal's gap on the k-mesh. They aren't statistical, and leave out the method's own error."}, "search": ["the learned potential PET-MAD, with D3's dispersion, relaxed 64 placings of 2 pairs of endings, and has a work of separation of 0.73 J/m² for this one", "Y₂O₃ ends, before relaxing and in one cell of its face, in Y₃O₃, YO₃ at 0.4 Å, YO₃ at 1.9 Å, Y₃O₂ at 2.2 Å", "InGaAs₂ ends, before relaxing and in one cell of its face, in InGaAs₂, InGaAs₂ at 2.2 Å", "InGaAs₂'s indices are on its ordered cell's axes, and its (112) is the (110) face of its parent zincblende"], "other_endings": ["in the same DFT with Y₂O₃ ending in YO₃, Y₃O₂ at 0.4 Å, O at 0.6 Å, Y₃O₃ at 2.1 Å, which ranks 0.10 J/m² behind: valence offset +3.12 eV, conduction offset −2.00 eV, dipole +2.17 eV and work of separation 0.57 J/m², with a bare ionisation energy of 6.10 eV for Y₂O₃ and As–O nearest across (its joined cell's furthest atom, of Ga, moved 1.67 Å; less sure, for a rearranged joined cell)", "another pair of endings ties with the first, in this ranking or in the potential's alone, so its values could have come first"], "bonding": "shortest distance across 1.93 Å (Ga–O, the film's atom first); contacts within 1.17 times their covalent radii and 0.7 Å of both atoms' shortest: Ga–O 1.3 per nm² at 1.93–2.01 Å, In–O 1.9 per nm² at 2.18–2.24 Å, As–Y 5.0 per nm² at 2.86–3.25 Å, In–Y 0.6 per nm² at 3.30 Å, Ga–Y 0.6 per nm² at 3.61 Å", "structure": {"cell_A": [[6.111, 8.643, 0.0], [-12.223, 8.643, 0.0], [0.0, 0.0, 53.76]], "symbols": "O Y O O Y Y O O Y O Y O O O Y Y O O O Y O Y O O Y Y O O Y O Y O O O Y Y O O O Y O Y O O Y Y O O Y O Y O O O Y Y O O O Y O Y O O Y Y O O Y O Y O O O Y Y O O O Y O Y O O Y Y O O Y O Y O O O Y Y O O O Y O Y O O Y Y O O Y O Y O O O Y Y O O O Y O Y O O Y Y O O Y O Y O O O Y Y O O O Y O Y O O Y Y O O Y O Y O O O Y Y O O O Y O Y O O Y Y O O Y O Y O O O Y Y O O O Y O Y O O Y Y O O Y O Y O O O Y Y O O O Y As In Ga As As In Ga As As In Ga As As In Ga As As In Ga As As In Ga As As In Ga As As In Ga As As In Ga As As In Ga As As In Ga As As In Ga As As In Ga As As In Ga As As In Ga As As In Ga As As In Ga As As In Ga As As In Ga As As In Ga As As In Ga As As In Ga As As In Ga As As In Ga As As In Ga As As In Ga As As In Ga As As In Ga As As In Ga As As In Ga As As In Ga As As In Ga As As In Ga As", "substrate_atoms": 200, "positions_from_the_learned_potential_A": [[0.86, 4.26, 6.93], [-7.91, 8.86, 7.12], [-8.39, 10.98, 6.99], [-5.57, 14.57, 7.15], [1.54, 2.23, 7.29], [4.61, 6.53, 7.32], [2.45, 6.98, 7.19], [-3.71, 10.61, 7.5], [-1.24, 4.17, 7.47], [-9.96, 8.66, 7.53], [1.72, 5.35, 8.64], [5.25, 7.83, 8.87], [-6.97, 9.46, 8.94], [-8.18, 13.87, 8.91], [-7.81, 11.64, 9.03], [-1.72, 7.27, 8.95], [-5.62, 12.03, 9.17], [2.09, 3.11, 9.21], [-0.47, 5.4, 9.17], [-4.75, 9.9, 9.27], [-0.73, 8.54, 10.58], [4.38, 6.63, 10.7], [2.06, 6.44, 10.66], [-0.46, 2.31, 10.85], [-1.51, 4.33, 10.92], [-7.64, 8.64, 10.94], [-5.64, 14.98, 10.98], [-8.17, 10.86, 11.15], [-10.49, 10.67, 11.15], [-5.37, 8.72, 11.25], [-1.33, 7.42, 12.54], [-5.64, 11.88, 12.62], [-8.17, 14.23, 12.63], [-0.47, 5.26, 12.7], [1.73, 5.68, 12.79], [-4.38, 10.0, 12.79], [2.06, 3.47, 12.87], [0.86, 7.84, 12.94], [-11.36, 9.45, 12.95], [-7.84, 12.02, 13.03], [3.92, 8.64, 14.34], [-4.78, 13.1, 14.41], [-2.33, 6.71, 14.42], [-8.44, 10.48, 14.58], [-7.64, 15.12, 14.66], [1.53, 2.16, 14.66], [-0.73, 2.48, 14.74], [2.33, 6.25, 14.89], [1.73, 8.5, 14.9], [-6.97, 12.97, 14.98], [-4.38, 9.58, 16.28], [2.19, 3.52, 16.36], [-0.86, 5.12, 16.37], [-11.23, 9.5, 16.45], [-1.73, 7.28, 16.53], [-7.84, 11.6, 16.53], [0.47, 7.7, 16.61], [5.12, 7.38, 16.68], [-6.58, 9.72, 16.69], [1.33, 5.54, 16.77], [-6.84, 12.87, 18.08], [1.33, 2.3, 18.16], [-4.05, 10.76, 18.16], [2.58, 6.62, 18.32], [-7.64, 8.64, 18.4], [-1.53, 4.32, 18.4], [-8.69, 10.66, 18.48], [-2.06, 6.52, 18.64], [-7.44, 14.98, 18.64], [0.73, 4.41, 18.72], [-7.46, 11.77, 20.05], [0.45, 7.54, 20.1], [-11.21, 9.86, 20.12], [-6.58, 9.59, 20.15], [-4.41, 10.03, 20.3], [1.76, 5.67, 20.26], [5.15, 7.78, 20.33], [-5.25, 12.19, 20.53], [-8.31, 13.8, 20.37], [-1.75, 7.73, 20.48], [1.02, 4.26, 21.91], [-7.78, 8.74, 21.86], [-8.5, 10.94, 21.85], [-5.33, 14.79, 22.16], [-10.7, 10.72, 22.15], [4.58, 6.52, 22.17], [2.34, 6.81, 22.22], [-3.83, 10.58, 22.52], [-1.28, 4.29, 22.39], [-9.96, 8.59, 22.47], [1.82, 5.27, 23.69], [5.36, 8.03, 23.68], [-6.7, 9.6, 23.52], [-8.19, 13.45, 23.32], [-7.89, 11.45, 23.92], [-1.72, 7.33, 23.93], [-5.68, 11.97, 24.5], [-10.17, 11.17, 24.38], [-0.28, 5.78, 23.97], [-4.78, 9.83, 24.29], [-2.2, 12.9, 6.93], [1.26, 8.86, 7.12], [0.77, 10.98, 6.99], [-2.52, 5.92, 7.15], [-1.51, 10.87, 7.29], [-4.56, 6.53, 7.32], [-6.72, 6.98, 7.19], [-0.66, 1.96, 7.5], [-4.3, 12.81, 7.47], [-0.79, 8.66, 7.53], [-7.44, 5.35, 8.64], [-3.91, 7.83, 8.87], [2.2, 9.46, 8.94], [-5.13, 5.23, 8.91], [1.35, 11.64, 9.03], [-4.77, 15.91, 8.95], [-2.56, 3.38, 9.17], [-0.97, 11.75, 9.21], [-3.52, 14.04, 9.17], [-1.69, 1.26, 9.27], [-9.9, 8.54, 10.58], [-4.79, 6.63, 10.7], [-7.11, 6.44, 10.66], [-3.52, 10.95, 10.85], [-4.57, 12.97, 10.92], [1.52, 8.64, 10.94], [-2.58, 6.34, 10.98], [1.0, 10.86, 11.15], [-1.32, 10.67, 11.15], [3.8, 8.72, 11.25], [-4.38, 16.06, 12.54], [-2.58, 3.24, 12.62], [-5.12, 5.59, 12.63], [-3.53, 13.9, 12.7], [-7.44, 5.68, 12.79], [-1.33, 1.36, 12.79], [-0.99, 12.11, 12.87], [-8.31, 7.84, 12.94], [-2.19, 9.45, 12.95], [1.33, 12.02, 13.03], [-5.25, 8.64, 14.34], [-1.73, 4.46, 14.41], [-5.38, 15.36, 14.42], [0.73, 10.48, 14.58], [-4.58, 6.48, 14.66], [-1.53, 10.8, 14.66], [-3.78, 11.13, 14.74], [-6.84, 6.25, 14.89], [-7.44, 8.5, 14.9], [-3.92, 4.33, 14.98], [-1.33, 0.94, 16.28], [-0.86, 12.16, 16.36], [-3.92, 13.77, 16.37], [-2.06, 9.5, 16.45], [-4.78, 15.92, 16.53], [1.33, 11.6, 16.53], [-8.69, 7.7, 16.61], [-4.05, 7.38, 16.68], [2.58, 9.72, 16.69], [-7.84, 5.54, 16.77], [-3.78, 4.23, 18.08], [-1.73, 10.94, 18.16], [-0.99, 2.12, 18.16], [-6.58, 6.62, 18.32], [1.53, 8.64, 18.4], [-4.58, 12.96, 18.4], [0.47, 10.66, 18.48], [-5.12, 15.17, 18.64], [-4.38, 6.34, 18.64], [-2.33, 13.05, 18.72], [-4.36, 3.1, 20.03], [-8.68, 7.53, 20.08], [-2.11, 9.92, 20.14], [2.6, 9.58, 20.17], [-1.32, 1.36, 20.24], [-7.45, 5.66, 20.26], [-4.08, 7.79, 20.39], [-2.15, 3.57, 20.41], [-5.25, 5.12, 20.45], [-4.77, 16.31, 20.49], [-2.33, 13.02, 21.88], [1.32, 8.77, 21.89], [0.66, 11.01, 21.81], [-2.35, 6.26, 22.09], [-1.56, 10.84, 22.2], [-4.6, 6.45, 22.18], [-6.82, 6.74, 22.19], [-0.7, 2.01, 22.29], [-4.44, 12.81, 22.58], [-0.9, 8.68, 22.51], [-1.3, 13.87, 23.74], [-4.02, 7.72, 23.98], [2.29, 9.5, 23.65], [-5.14, 5.21, 24.09], [1.3, 11.59, 23.89], [-4.83, 16.0, 23.91], [-2.72, 3.39, 23.64], [-0.94, 11.79, 24.02], [-3.41, 14.11, 24.4], [-1.82, 1.33, 23.97], [-6.66, 7.72, 46.83], [1.69, 3.03, 46.14], [-6.38, 13.1, 46.06], [-4.95, 15.02, 46.71], [4.51, 8.37, 44.62], [-7.31, 9.12, 44.67], [-5.27, 16.3, 44.6], [-9.92, 9.75, 44.49], [-4.7, 14.87, 42.6], [3.84, 9.86, 42.5], [1.84, 2.62, 42.52], [-6.91, 7.63, 42.48], [-9.8, 9.82, 40.57], [-5.32, 16.32, 40.5], [-7.35, 9.09, 40.5], [4.29, 8.31, 40.43], [-6.78, 7.65, 38.54], [-2.29, 14.15, 38.47], [3.82, 9.79, 38.47], [-4.9, 14.78, 38.4], [4.39, 8.35, 36.51], [-7.42, 9.1, 36.44], [-5.37, 16.27, 36.44], [-10.03, 9.73, 36.37], [-4.8, 14.83, 34.48], [3.75, 9.81, 34.41], [-2.35, 14.09, 34.41], [-7.0, 7.56, 34.34], [-9.93, 9.77, 32.45], [-5.44, 16.28, 32.38], [-7.47, 9.04, 32.38], [4.17, 8.26, 32.31], [-6.88, 7.6, 30.38], [1.68, 2.56, 30.3], [3.63, 9.85, 30.49], [-4.96, 14.67, 30.38], [4.34, 8.19, 28.75], [-7.51, 8.93, 28.18], [-5.45, 16.35, 28.66], [-10.08, 9.7, 28.17], [-5.2, 15.18, 26.62], [-6.29, 12.85, 26.41], [1.64, 2.71, 26.26], [-7.35, 7.53, 25.91], [1.49, 10.6, 46.83], [-2.38, 14.56, 46.14], [-4.34, 7.34, 46.06], [-2.91, 9.26, 46.71], [-5.67, 11.25, 44.62], [0.84, 12.0, 44.67], [-3.23, 10.54, 44.6], [-1.77, 12.63, 44.49], [-2.66, 9.11, 42.6], [-6.34, 12.74, 42.5], [-2.23, 14.15, 42.52], [1.24, 10.52, 42.48], [-1.65, 12.7, 40.57], [-3.28, 10.56, 40.5], [0.8, 11.97, 40.5], [-5.89, 11.19, 40.43], [1.37, 10.53, 38.54], [-0.26, 8.39, 38.47], [-6.36, 12.68, 38.47], [-2.87, 9.02, 38.4], [-5.79, 11.24, 36.51], [0.73, 11.98, 36.44], [-3.34, 10.5, 36.44], [-1.88, 12.61, 36.37], [-2.77, 9.06, 34.48], [-6.43, 12.69, 34.41], [-0.31, 8.33, 34.41], [1.15, 10.44, 34.34], [-1.78, 12.65, 32.45], [-3.41, 10.52, 32.38], [0.67, 11.92, 32.38], [-6.02, 11.15, 32.31], [1.19, 10.56, 30.41], [-2.35, 14.07, 30.29], [-6.44, 12.57, 30.31], [-2.96, 8.99, 30.27], [-5.82, 11.09, 28.3], [0.55, 12.09, 28.31], [-3.34, 10.46, 28.28], [-2.08, 12.63, 28.06], [-2.66, 9.04, 26.35], [-4.81, 6.59, 25.74], [-2.96, 14.37, 26.33], [1.27, 10.34, 26.51], [-8.69, 13.48, 46.83], [-0.34, 8.8, 46.14], [3.81, 10.22, 46.06], [-0.87, 3.5, 46.71], [-3.64, 5.49, 44.62], [2.88, 6.24, 44.67], [-1.2, 4.78, 44.6], [0.26, 6.87, 44.49], [-0.62, 3.35, 42.6], [-4.3, 6.98, 42.5], [-0.19, 8.38, 42.52], [3.27, 4.75, 42.48], [0.38, 6.94, 40.57], [-1.24, 4.8, 40.5], [2.84, 6.2, 40.5], [-3.85, 5.43, 40.43], [-8.82, 13.41, 38.54], [1.78, 2.63, 38.47], [-4.32, 6.91, 38.47], [-0.83, 3.26, 38.4], [-3.75, 5.47, 36.51], [2.77, 6.22, 36.44], [-1.3, 4.74, 36.44], [0.16, 6.85, 36.37], [-0.73, 3.3, 34.48], [-4.39, 6.93, 34.41], [1.72, 2.57, 34.41], [3.18, 4.67, 34.34], [0.26, 6.89, 32.45], [-1.37, 4.75, 32.38], [2.71, 6.16, 32.38], [-3.98, 5.38, 32.31], [-8.89, 13.31, 30.49], [-0.37, 8.36, 30.38], [-4.43, 6.88, 30.26], [-0.96, 3.25, 30.23], [-3.89, 5.52, 28.12], [2.74, 6.08, 28.4], [-1.45, 4.7, 28.19], [0.13, 6.71, 28.3], [-0.8, 3.33, 26.18], [3.79, 10.11, 27.22], [-0.38, 8.66, 26.98], [3.2, 4.65, 26.32]], "relaxed_positions_A": [[0.86, 4.26, 6.93], [-7.91, 8.86, 7.12], [-8.39, 10.98, 6.99], [-5.57, 14.57, 7.15], [1.54, 2.23, 7.29], [4.61, 6.53, 7.32], [2.45, 6.98, 7.19], [-3.71, 10.61, 7.5], [-1.24, 4.17, 7.47], [-9.96, 8.66, 7.53], [1.72, 5.35, 8.64], [5.25, 7.83, 8.87], [-6.97, 9.46, 8.94], [-8.18, 13.87, 8.91], [-7.81, 11.64, 9.03], [-1.72, 7.27, 8.95], [-5.62, 12.03, 9.17], [2.09, 3.11, 9.21], [-0.47, 5.4, 9.17], [-4.75, 9.9, 9.27], [-0.73, 8.54, 10.58], [4.38, 6.63, 10.7], [2.06, 6.44, 10.66], [-0.46, 2.31, 10.85], [-1.51, 4.33, 10.92], [-7.64, 8.64, 10.94], [-5.64, 14.98, 10.98], [-8.17, 10.86, 11.15], [-10.49, 10.67, 11.15], [-5.37, 8.72, 11.25], [-1.33, 7.42, 12.54], [-5.64, 11.88, 12.62], [-8.17, 14.23, 12.63], [-0.47, 5.26, 12.7], [1.73, 5.68, 12.79], [-4.38, 10.0, 12.79], [2.06, 3.47, 12.87], [0.86, 7.84, 12.94], [-11.36, 9.45, 12.95], [-7.84, 12.02, 13.03], [3.92, 8.64, 14.34], [-4.78, 13.1, 14.41], [-2.33, 6.71, 14.42], [-8.44, 10.48, 14.58], [-7.64, 15.12, 14.66], [1.53, 2.16, 14.66], [-0.73, 2.48, 14.74], [2.33, 6.25, 14.89], [1.73, 8.5, 14.9], [-6.97, 12.97, 14.98], [-4.38, 9.58, 16.28], [2.19, 3.52, 16.36], [-0.86, 5.12, 16.37], [-11.23, 9.5, 16.45], [-1.73, 7.28, 16.53], [-7.84, 11.6, 16.53], [0.47, 7.7, 16.61], [5.12, 7.38, 16.68], [-6.58, 9.72, 16.69], [1.33, 5.54, 16.77], [-6.84, 12.87, 18.08], [1.33, 2.3, 18.16], [-4.05, 10.76, 18.16], [2.58, 6.62, 18.32], [-7.64, 8.64, 18.4], [-1.53, 4.32, 18.4], [-8.69, 10.66, 18.48], [-2.06, 6.52, 18.64], [-7.44, 14.98, 18.64], [0.73, 4.41, 18.72], [-7.46, 11.77, 20.04], [0.45, 7.54, 20.1], [-11.21, 9.87, 20.11], [-6.58, 9.59, 20.14], [-4.41, 10.04, 20.3], [1.76, 5.67, 20.26], [5.16, 7.79, 20.33], [-5.24, 12.19, 20.53], [-8.3, 13.8, 20.37], [-1.75, 7.74, 20.48], [1.02, 4.26, 21.91], [-7.78, 8.74, 21.85], [-8.5, 10.95, 21.84], [-5.33, 14.8, 22.16], [-10.7, 10.73, 22.15], [4.58, 6.52, 22.16], [2.34, 6.82, 22.21], [-3.83, 10.58, 22.51], [-1.28, 4.29, 22.39], [-9.96, 8.59, 22.47], [1.83, 5.29, 23.69], [5.36, 8.04, 23.68], [-6.7, 9.61, 23.52], [-8.21, 13.46, 23.32], [-7.89, 11.46, 23.9], [-1.72, 7.34, 23.92], [-5.68, 11.97, 24.5], [-10.16, 11.18, 24.37], [-0.29, 5.79, 23.96], [-4.78, 9.83, 24.27], [-2.2, 12.9, 6.93], [1.26, 8.86, 7.12], [0.77, 10.98, 6.99], [-2.52, 5.92, 7.15], [-1.51, 10.87, 7.29], [-4.56, 6.53, 7.32], [-6.72, 6.98, 7.19], [-0.66, 1.96, 7.5], [-4.3, 12.81, 7.47], [-0.79, 8.66, 7.53], [-7.44, 5.35, 8.64], [-3.91, 7.83, 8.87], [2.2, 9.46, 8.94], [-5.13, 5.23, 8.91], [1.35, 11.64, 9.03], [-4.77, 15.91, 8.95], [-2.56, 3.38, 9.17], [-0.97, 11.75, 9.21], [-3.52, 14.04, 9.17], [-1.69, 1.26, 9.27], [-9.9, 8.54, 10.58], [-4.79, 6.63, 10.7], [-7.11, 6.44, 10.66], [-3.52, 10.95, 10.85], [-4.57, 12.97, 10.92], [1.52, 8.64, 10.94], [-2.58, 6.34, 10.98], [1.0, 10.86, 11.15], [-1.32, 10.67, 11.15], [3.8, 8.72, 11.25], [-4.38, 16.06, 12.54], [-2.58, 3.24, 12.62], [-5.12, 5.59, 12.63], [-3.53, 13.9, 12.7], [-7.44, 5.68, 12.79], [-1.33, 1.36, 12.79], [-0.99, 12.11, 12.87], [-8.31, 7.84, 12.94], [-2.19, 9.45, 12.95], [1.33, 12.02, 13.03], [-5.25, 8.64, 14.34], [-1.73, 4.46, 14.41], [-5.38, 15.36, 14.42], [0.73, 10.48, 14.58], [-4.58, 6.48, 14.66], [-1.53, 10.8, 14.66], [-3.78, 11.13, 14.74], [-6.84, 6.25, 14.89], [-7.44, 8.5, 14.9], [-3.92, 4.33, 14.98], [-1.33, 0.94, 16.28], [-0.86, 12.16, 16.36], [-3.92, 13.77, 16.37], [-2.06, 9.5, 16.45], [-4.78, 15.92, 16.53], [1.33, 11.6, 16.53], [-8.69, 7.7, 16.61], [-4.05, 7.38, 16.68], [2.58, 9.72, 16.69], [-7.84, 5.54, 16.77], [-3.78, 4.23, 18.08], [-1.73, 10.94, 18.16], [-0.99, 2.12, 18.16], [-6.58, 6.62, 18.32], [1.53, 8.64, 18.4], [-4.58, 12.96, 18.4], [0.47, 10.66, 18.48], [-5.12, 15.17, 18.64], [-4.38, 6.34, 18.64], [-2.33, 13.05, 18.72], [-4.35, 3.1, 20.03], [-8.69, 7.53, 20.08], [-2.11, 9.92, 20.13], [2.6, 9.58, 20.17], [-1.32, 1.37, 20.25], [-7.45, 5.66, 20.26], [-4.07, 7.8, 20.38], [-2.15, 3.57, 20.41], [-5.24, 5.12, 20.45], [-4.77, 16.32, 20.49], [-2.32, 13.02, 21.87], [1.31, 8.78, 21.87], [0.65, 11.01, 21.8], [-2.35, 6.26, 22.08], [-1.55, 10.84, 22.18], [-4.6, 6.45, 22.17], [-6.82, 6.75, 22.18], [-0.7, 2.01, 22.29], [-4.44, 12.81, 22.58], [-0.91, 8.69, 22.5], [-1.3, 13.87, 23.73], [-4.01, 7.73, 23.97], [2.29, 9.5, 23.63], [-5.14, 5.22, 24.09], [1.29, 11.59, 23.88], [-4.84, 16.0, 23.91], [-2.71, 3.39, 23.65], [-0.93, 11.79, 24.01], [-3.41, 14.12, 24.39], [-1.82, 1.33, 23.98], [-6.65, 7.71, 46.85], [1.7, 3.03, 46.15], [-6.37, 13.1, 46.07], [-4.94, 15.02, 46.72], [4.52, 8.36, 44.63], [-7.3, 9.12, 44.68], [-5.26, 16.3, 44.62], [-9.91, 9.74, 44.5], [-4.69, 14.87, 42.62], [3.85, 9.85, 42.52], [1.85, 2.62, 42.53], [-6.9, 7.63, 42.5], [-9.79, 9.81, 40.58], [-5.31, 16.32, 40.51], [-7.34, 9.08, 40.51], [4.3, 8.3, 40.44], [-6.77, 7.64, 38.55], [-2.29, 14.14, 38.48], [3.83, 9.79, 38.48], [-4.89, 14.77, 38.41], [4.4, 8.35, 36.52], [-7.41, 9.09, 36.45], [-5.37, 16.26, 36.45], [-10.02, 9.72, 36.38], [-4.79, 14.82, 34.49], [3.76, 9.8, 34.42], [-2.34, 14.09, 34.42], [-6.99, 7.55, 34.35], [-9.92, 9.77, 32.46], [-5.43, 16.27, 32.39], [-7.47, 9.04, 32.39], [4.18, 8.26, 32.32], [-6.87, 7.59, 30.39], [1.7, 2.56, 30.29], [3.64, 9.83, 30.49], [-4.95, 14.66, 30.39], [4.35, 8.19, 28.74], [-7.49, 8.93, 28.19], [-5.42, 16.34, 28.66], [-10.07, 9.7, 28.16], [-5.22, 15.19, 26.61], [-6.29, 12.85, 26.4], [1.66, 2.74, 26.25], [-7.33, 7.52, 25.94], [1.5, 10.59, 46.85], [-2.37, 14.55, 46.15], [-4.33, 7.34, 46.07], [-2.9, 9.26, 46.72], [-5.67, 11.24, 44.63], [0.85, 12.0, 44.68], [-3.22, 10.53, 44.62], [-1.77, 12.62, 44.5], [-2.65, 9.1, 42.62], [-6.33, 12.73, 42.52], [-2.22, 14.14, 42.53], [1.25, 10.51, 42.5], [-1.65, 12.69, 40.58], [-3.27, 10.55, 40.51], [0.81, 11.96, 40.51], [-5.88, 11.18, 40.44], [1.38, 10.52, 38.55], [-0.25, 8.38, 38.48], [-6.35, 12.67, 38.48], [-2.86, 9.01, 38.41], [-5.78, 11.23, 36.52], [0.74, 11.97, 36.45], [-3.33, 10.5, 36.45], [-1.87, 12.6, 36.38], [-2.76, 9.06, 34.49], [-6.42, 12.68, 34.42], [-0.3, 8.33, 34.42], [1.15, 10.43, 34.35], [-1.77, 12.65, 32.46], [-3.4, 10.51, 32.39], [0.68, 11.92, 32.39], [-6.01, 11.14, 32.32], [1.2, 10.55, 30.42], [-2.35, 14.07, 30.29], [-6.43, 12.56, 30.32], [-2.96, 8.97, 30.28], [-5.82, 11.09, 28.31], [0.55, 12.09, 28.31], [-3.34, 10.45, 28.3], [-2.08, 12.63, 28.05], [-2.68, 9.02, 26.39], [-4.8, 6.6, 25.73], [-2.97, 14.39, 26.33], [1.26, 10.31, 26.52], [-8.69, 13.47, 46.85], [-0.34, 8.79, 46.15], [3.81, 10.22, 46.07], [-0.86, 3.49, 46.72], [-3.63, 5.48, 44.63], [2.89, 6.24, 44.68], [-1.19, 4.77, 44.62], [0.27, 6.86, 44.5], [-0.61, 3.34, 42.62], [-4.3, 6.97, 42.52], [-0.19, 8.38, 42.53], [3.28, 4.75, 42.5], [0.39, 6.93, 40.58], [-1.24, 4.79, 40.51], [2.85, 6.2, 40.51], [-3.85, 5.42, 40.44], [-8.81, 13.4, 38.55], [1.79, 2.62, 38.48], [-4.32, 6.91, 38.48], [-0.82, 3.25, 38.41], [-3.74, 5.47, 36.52], [2.78, 6.21, 36.45], [-1.29, 4.74, 36.45], [0.17, 6.84, 36.38], [-0.72, 3.3, 34.49], [-4.38, 6.92, 34.42], [1.73, 2.56, 34.42], [3.19, 4.67, 34.35], [0.27, 6.89, 32.46], [-1.36, 4.75, 32.39], [2.72, 6.15, 32.39], [-3.97, 5.38, 32.32], [-8.88, 13.3, 30.51], [-0.37, 8.35, 30.38], [-4.42, 6.87, 30.27], [-0.95, 3.24, 30.26], [-3.88, 5.51, 28.12], [2.75, 6.08, 28.42], [-1.45, 4.67, 28.22], [0.13, 6.69, 28.3], [-0.78, 3.33, 26.2], [3.77, 10.13, 27.24], [-0.41, 8.65, 27.02], [3.23, 4.65, 26.33]], "largest_force_eV_per_A": 0.035}, "run_times": ["structure search with the learned potential PET-MAD and D3 (332 atoms): 1,280 s on 16 vCPUs (AMD EPYC).", "r²SCAN+rVV10 potentials and edges of a bulk crystal in our DFT code, 2 runs (4 to 40 atoms): 6 to 9 s each on 16 vCPUs (AMD EPYC).", "HSE06 band edges of a bulk crystal in our DFT code (40 atoms): 12 s on 60 vCPUs (AMD EPYC).", "HSE06 band edges of a bulk crystal in our DFT code (4 atoms): 7 s on 16 vCPUs (AMD EPYC).", "r²SCAN+rVV10 relaxation of a slab in our DFT code, 3 runs (332 atoms): 547 to 3,659 s each on 60 vCPUs (AMD EPYC, Intel Xeon).", "r²SCAN+rVV10 single point of a slab in our DFT code, 2 runs (332 atoms): 519 to 787 s each on 60 vCPUs (Intel Xeon).", "r²SCAN+rVV10 relaxation of a slab in our DFT code, 3 runs (132 to 200 atoms): 210 to 329 s each on 16 vCPUs (AMD EPYC, Intel Xeon).", "r²SCAN+rVV10 single point of a slab in our DFT code, 3 runs (132 to 200 atoms): 116 to 238 s each on 16 vCPUs (AMD EPYC, Intel Xeon)."]}